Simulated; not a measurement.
{"formula": "Rb2Al2P2S9", "space_group": "Pmn2_1", "property": "effective masses", "method": {"name": "r²SCAN+rVV10 without spin–orbit coupling or phonons, as the bare bands' conductivity masses, averaged over each edge's carriers at 300 K", "program": "The DFT code and BoltzTraP2 26.3.1", "known_error": "In our tests against HSE06 with spin–orbit coupling, r²SCAN's mean masses were 8% off for the electrons of 12 semiconductors and 13% off for the holes of nine, which were mostly too light."}, "notes": ["A carrier's mass is the harmonic mean over directions.", "The distance to the next band is the least at one k-point, among the states within 0.1 eV of the edge.", "Coordinates of k are in the reciprocal axes of the conventional cell.", "The remaining notes are on the crystal's structure and ground state.", "The gap in r²SCAN+rVV10 is typically 20 to 30% too narrow, by our tests."], "values": {"electron_mass_mₑ": 1.5, "electron_masses_by_direction_mₑ": {"along a": 0.57, "along c": 5.9, "along b": 21}, "electron_density_of_states_mass_mₑ": 3.3, "effective_density_of_conduction_states_at_300_K_per_cm3": 1.5e+20, "conduction_bottom_at": "zone-boundary point k = (0, 0.5, 0)", "distance_to_the_next_conduction_band_eV": 0.0, "hole_mass_mₑ": 2.4, "hole_masses_by_direction_mₑ": {"along b": 1.1, "along c": 4.3, "along a": 9.1}, "hole_density_of_states_mass_mₑ": 3.5, "effective_density_of_valence_states_at_300_K_per_cm3": 1.6e+20, "valence_top_at": "zone-boundary point k = (0, 0.5, 0)", "distance_to_the_next_valence_band_eV": 0.0}, "structure": {"cell": {"a": 7.064, "b": 11.868, "c": 9.6}, "sites": [["Rb", "2a", 0, 0.0974, 0], ["Rb", "2a", 0, 0.6132, 0.3447], ["Al", "4b", 0.2421, 0.2969, 0.304], ["P", "2a", 0, 0.0574, 0.4242], ["P", "2a", 0, 0.3119, 0.6205], ["S", "2a", 0, 0.1325, 0.6251], ["S", "2a", 0, 0.3463, 0.821], ["S", "2a", 0, 0.3575, 0.1794], ["S", "2a", 0, 0.6504, 0.6947], ["S", "2a", 0, 0.8956, 0.4671], ["S", "4b", 0.2421, 0.1033, 0.3186], ["S", "4b", 0.2422, 0.3705, 0.525]], "relaxed_in": "r²SCAN+rVV10", "starting_structure": "a guess, made by putting other elements into another crystal's structure, and relaxing or resizing it with learned potentials"}, "ground_state": {"method": "r²SCAN+rVV10", "program": "dft", "energy_above_hull_meV_per_atom": 0, "magnetic_order": "none"}, "run_times": {"this_property": ["r²SCAN+rVV10 single point with band energies, 6 runs (30 atoms, 12 k-points): from 20 s (bands at 124 k-points) to 3.1 min (bands at 320 k-points) on 16 vCPUs, summing to 7.8 min.", "r²SCAN+rVV10 single point with band energies (30 atoms, 12 k-points, bands at 2 k-points): 32 s on 4 vCPUs (Intel Xeon).", "BoltzTraP2, band interpolation and Boltzmann transport (30 atoms, 9 bands, 415 irreducible k-points): 8 s on 4 vCPUs (AMD EPYC).", "Together these used 2.1 vCPU-hours."]}}